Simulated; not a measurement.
{"material": "Pm-3m YAg(110) on P2₁/c Ba₂TiO₄(010)", "family": "metals on semiconductors and insulators", "design": {"substrate": "Ba2TiO4", "film": "YAg", "fit": 1}, "method": "One abrupt interface between two stoichiometric slabs in vacuum, at 0 K, with the film strained to the substrate. Indices are on the axes of each space group's standard setting. Each crystal was relaxed beforehand in r²SCAN+rVV10 in VASP. The learned potential PET-MAD ranked its faces and endings, and with D3 chose the arrangement, and but for magnetic metals and some other magnets set the film's thinning and inner displacements and each slab's far face, which DFT holds as they are. r²SCAN+rVV10 in our DFT code (PAW, 480 eV, dipole correction) relaxed up to 6 Å on each side of the interface, and the same atoms of each slab alone, for up to three pairs of endings. The values are those of the pair with the highest work of separation less the cost of its two cuts, which is the potential's less what the bare slabs gain in DFT. Band edges are those of the unstrained bulk crystals in HSE06, plus any spin–orbit shift from r²SCAN in VASP, lined up by the atoms' potentials in each slab's middle, and followed to the interface along any field there.", "check_against_measurements": {"summary": "The barriers were compared with published measurements on 249 pairs, whatever face was measured and with a pair's two barriers related by its measured gap, and were 0.45 eV off for electrons and 0.53 for holes (root mean square), with the largest misses on wide gaps. Their differences between two substrates under one metal beat predicting none, though for electrons only narrowly without the gaps of over 5 eV, but those between two metals on one substrate didn't: they were 0.44 eV off against 0.38, though 70% of those measured at 0.2 eV or more had the right sign. The works were compared with those of 62 pairs, mostly from liquid drops on ceramics or glass and then raised by 28% (the median by which the solid metals' calculated surface energies exceed their liquids' measured surface tensions), and were 0.76 J/m² too high on average, most of all on nitrides, SiC and diamond, and their differences were worse than predicting none (1.04 against 0.54 J/m²). The dipole is unchecked. Where two metals' barriers were calculated to differ by 0.65 eV or more, the measured difference was typically a third of that, so a ranking of metals is the calculation's, and may not hold in real contacts. The 25 electron barriers that were calculated at 0.6 eV or less, with 1.5 eV or more for holes, were 0.5 eV too low on average. About a fifth of the library was added after this comparison: most of its magnets, ordered alloys and semimetals, every crystal of over 24 atoms, and those with Pr, Nd or a noble gas. Eleven electron barriers with those metals, seven of them Cr's, were then 0.77 eV off, or 0.43 without Cr on BN, which was 2.2 eV too low. Three more were stopped unfinished.", "properties": {"electron barrier": {"bar": "missed, with an error in a change of substrate of 0.63 eV, against a bar of 0.40 and 1.31 for predicting no change", "least_change_taken_as_resolved": "0.65 eV"}, "hole barrier": {"bar": "missed, with an error in a change of substrate of 0.80 eV, against a bar of 0.40 and 1.71 for predicting no change", "least_change_taken_as_resolved": "0.8 eV"}}, "failed": {"a barrier's change between two metals on one substrate": "an error of 0.44 eV, against a bar of 0.40 and 0.38 for predicting no change", "work of separation": "an error in a change of 1.04 J/m², against a bar of 0.45 and 0.54 for predicting no change"}}, "known_limit": "Against measurements of liquid metals on crystals with a gap, this method's works of separation did worse than predicting no change. They are those of ideal, clean faces, and can be many times the measured ones, above all on diamond, SiC and nitrides.", "warnings": ["Only those faces of Ba₂TiO₄ that have small cells were tried, so it may have one of lower energy.", "Nothing tests how far the two crystals would react in time, or whether this interface could be grown. Other faces, endings or oxygen contents can give very different values."], "caution": "Some of these results are doubtful; see the notes after them.", "substrate": {"formula": "Ba2TiO4", "space_group": "P2_1/c", "lattice_lengths_A": [6.095, 7.654, 11.82], "face": "(010)", "cells_in_the_ending": 1, "outer_planes_before_relaxing": "BaO, BaO₂ at 1.4 Å, TiO at 1.8 Å, TiO at 2.2 Å (the cut goes through a plane of Ba₂O₂, and leaves it partly filled, with BaO)", "on_the_relaxed_bare_face": "each element's outermost atom lies at a depth of 0.0 Å for O, 0.1 Å for Ba and 1.6 Å for Ti", "hse06_gap_eV": 5.76, "r2scan_rvv10_gap_without_spin_orbit_coupling_eV": 4.77, "spin_orbit_coupling_included": true, "bare_ionisation_energy_eV": 5.32, "bare_electron_affinity_eV": -0.44}, "film": {"formula": "YAg", "space_group": "Pm-3m", "lattice_lengths_A": [3.61, 3.61, 3.61], "face": "(110)", "cells_in_the_ending": 1, "outer_planes_before_relaxing": "YAg, YAg at 2.6 Å", "on_the_relaxed_bare_face": "each element's outermost atom lies at a depth of 0.0 Å for Y and 0.4 Å for Ag", "note": "The lattice lengths are the unstrained crystal's, and the bare levels the strained film's.", "bare_work_function_eV": 3.38}, "fit": "7 cells of YAg(110) on 2 of Ba₂TiO₄(010), with [2-2-1] along [101], in 127.7 Å² and 210 atoms; the film is strained by +2.8% and −3.6% in the plane and +0.2% along its normal", "values": {"electron_barrier_eV": 1.79, "hole_barrier_eV": 3.97, "work_of_separation_J_per_m2": 0.91, "shortest_distance_across_A": 2.16, "interface_dipole_eV": 2.03}, "standard_errors": {}, "definitions": {"electron_barrier_eV": "The substrate's conduction edge less the Fermi level.", "hole_barrier_eV": "The Fermi level less the substrate's valence edge.", "work_of_separation_J_per_m2": "The energy to part the interface into two relaxed slabs, with the film still strained.", "shortest_distance_across_A": "The shortest distance between an atom of the substrate and one of the film.", "interface_dipole_eV": "How far joining raises the film's levels against the substrate's, from where a common vacuum level puts them."}, "search": ["the learned potential PET-MAD, with D3's dispersion, relaxed 32 placings, and has a work of separation of 0.92 J/m² for this one", "Ba₂TiO₄ ends, before relaxing and in one cell of its face, in BaO, BaO₂ at 1.4 Å, TiO at 1.8 Å, TiO at 2.2 Å (the cut goes through a plane of Ba₂O₂, and leaves it partly filled, with BaO)", "YAg ends, before relaxing and in one cell of its face, in YAg, YAg at 2.6 Å"], "other_endings": [], "bonding": "shortest distance across 2.16 Å (Y–O, the film's atom first); contacts within 1.17 times their covalent radii and 0.7 Å of both atoms' shortest: Y–O 3.9 per nm² at 2.16–2.38 Å, Y–Ba 1.6 per nm² at 3.13–3.98 Å, Ag–Ba 2.3 per nm² at 3.19–3.80 Å", "structure": {"cell_A": [[-0.626, 10.478, 0.0], [-12.191, 0.0, 0.0], [0.0, 0.0, 44.8]], "symbols": "O Ba Ba O O Ti O O Ti O O Ba O Ba Ba O Ba O O Ti O O Ti O O Ba O Ba Ba O Ba O O Ti O O Ti O O Ba O Ba Ba O Ba O O Ti O O Ti O O Ba O Ba Ba O Ba O O Ti O O Ti O O Ba Ba O O Ba Ba O O Ti O O Ti O O Ba O Ba Ba O Ba O O Ti O O Ti O O Ba O Ba Ba O Ba O O Ti O O Ti O O Ba O Ba Ba O Ba O O Ti O O Ti O O Ba O Ba Ba O Ba O O Ti O O Ti O O Ba Ba O Y Ag Y Ag Y Ag Y Ag Y Ag Y Ag Y Ag Y Ag Y Ag Y Ag Y Ag Y Ag Y Ag Y Ag Y Ag Y Ag Y Ag Y Ag Y Ag Y Ag Y Ag Y Ag Y Ag Y Ag Y Ag Y Ag Y Ag Y Ag Y Ag Y Ag Y Ag Y Ag Y Ag Y Ag Y Ag", "substrate_atoms": 140, "positions_from_the_learned_potential_A": [[-5.71, 10.22, 6.65], [-4.85, 2.2, 6.73], [-4.84, 6.39, 7.84], [-3.56, 4.06, 7.91], [-1.21, 5.83, 8.06], [-5.13, 9.76, 8.27], [-0.72, 2.82, 8.15], [-3.64, 8.73, 8.5], [-1.85, 4.24, 8.57], [-4.09, 0.94, 8.97], [-6.44, 9.04, 9.31], [-1.46, 0.5, 9.19], [-4.71, 5.98, 10.29], [-4.68, 3.17, 10.38], [-2.03, 7.26, 10.25], [-2.01, 4.38, 10.37], [-5.21, 9.66, 11.61], [-0.12, 1.44, 11.7], [-2.56, 9.71, 11.75], [-5.0, 6.11, 12.06], [-3.05, 1.96, 12.17], [-6.41, 7.2, 12.4], [-1.64, 0.87, 12.51], [-5.3, 4.47, 12.82], [-3.46, 6.69, 12.86], [-1.89, 4.45, 12.99], [-5.36, 9.77, 14.12], [-4.84, 2.08, 14.2], [-1.88, 8.4, 14.2], [-1.36, 0.71, 14.28], [-4.83, 6.03, 15.4], [-3.26, 3.79, 15.54], [-1.42, 6.01, 15.58], [-5.08, 9.61, 15.89], [-0.31, 3.28, 15.99], [-3.67, 8.52, 16.23], [-1.72, 4.37, 16.34], [-4.15, 0.77, 16.64], [-6.62, 9.03, 16.68], [-1.47, 0.79, 16.82], [-4.72, 5.95, 17.94], [-4.61, 3.16, 18.02], [-2.11, 7.32, 18.03], [-2.0, 4.53, 18.11], [-5.25, 9.69, 19.23], [-0.1, 1.45, 19.37], [-2.57, 9.71, 19.41], [-5.0, 6.11, 19.71], [-3.05, 1.96, 19.82], [-6.31, 7.32, 20.08], [-1.62, 0.87, 20.17], [-5.42, 4.5, 20.49], [-3.45, 6.53, 20.57], [-1.81, 4.31, 20.61], [-4.89, 10.0, 21.91], [-4.91, 2.06, 21.85], [-2.1, 8.41, 21.72], [-1.16, 0.65, 21.89], [-4.76, 5.69, 22.96], [-3.17, 3.6, 22.98], [-1.66, 5.68, 23.97], [-5.02, 9.63, 23.66], [-0.37, 3.28, 23.51], [-4.09, 8.06, 23.79], [-1.9, 3.9, 24.19], [-3.64, 0.48, 24.73], [-6.8, 9.54, 24.02], [-0.83, 0.77, 24.5], [-2.27, 7.58, 25.41], [-2.08, 2.82, 25.83], [-11.81, 10.22, 6.65], [-10.95, 2.2, 6.73], [-10.94, 6.39, 7.84], [-9.66, 4.06, 7.91], [-7.3, 5.83, 8.06], [-11.23, 9.76, 8.27], [-6.81, 2.82, 8.15], [-9.74, 8.73, 8.5], [-7.94, 4.24, 8.57], [-10.18, 0.94, 8.97], [-12.54, 9.04, 9.31], [-7.56, 0.5, 9.19], [-10.81, 5.98, 10.29], [-10.77, 3.17, 10.38], [-8.13, 7.26, 10.25], [-8.11, 4.38, 10.37], [-11.3, 9.66, 11.61], [-6.21, 1.44, 11.7], [-8.65, 9.71, 11.75], [-11.09, 6.11, 12.06], [-9.14, 1.96, 12.17], [-12.5, 7.2, 12.4], [-7.73, 0.87, 12.51], [-11.4, 4.47, 12.82], [-9.56, 6.69, 12.86], [-7.99, 4.45, 12.99], [-11.46, 9.77, 14.12], [-10.94, 2.08, 14.2], [-7.98, 8.4, 14.2], [-7.45, 0.71, 14.28], [-10.93, 6.03, 15.4], [-9.35, 3.79, 15.54], [-7.51, 6.01, 15.58], [-11.18, 9.61, 15.89], [-6.41, 3.28, 15.99], [-9.77, 8.52, 16.23], [-7.82, 4.37, 16.34], [-10.25, 0.77, 16.64], [-12.71, 9.03, 16.68], [-7.57, 0.79, 16.82], [-10.81, 5.95, 17.94], [-10.71, 3.16, 18.02], [-8.2, 7.32, 18.03], [-8.1, 4.53, 18.11], [-11.35, 9.69, 19.23], [-6.2, 1.45, 19.37], [-8.66, 9.71, 19.41], [-11.09, 6.11, 19.71], [-9.14, 1.96, 19.82], [-12.52, 7.16, 20.11], [-7.74, 0.88, 20.14], [-11.33, 4.48, 20.56], [-9.53, 6.67, 20.43], [-8.06, 4.43, 20.65], [-11.09, 9.67, 21.68], [-10.85, 1.96, 21.86], [-8.11, 8.42, 21.75], [-7.46, 0.83, 21.91], [-11.17, 5.63, 23.36], [-9.2, 3.84, 23.54], [-7.38, 6.11, 23.34], [-11.15, 9.3, 23.42], [-6.37, 3.49, 23.75], [-9.93, 7.99, 23.77], [-7.7, 4.57, 24.22], [-10.31, 0.47, 24.13], [-0.65, 8.76, 23.9], [-7.84, 1.23, 24.42], [-7.98, 7.79, 25.31], [-7.72, 5.12, 26.08], [-11.5, 8.86, 38.15], [-2.01, 10.36, 37.83], [-11.87, 0.63, 35.51], [-1.0, 8.12, 35.65], [-11.5, 8.86, 32.98], [-2.01, 10.36, 32.98], [-11.9, 0.76, 30.37], [-0.84, 8.27, 30.51], [-11.49, 8.98, 27.91], [-2.06, 10.36, 28.02], [-0.69, 2.87, 38.15], [-3.39, 4.37, 37.83], [-1.69, 5.12, 35.51], [-2.38, 2.13, 35.65], [-0.69, 2.87, 32.98], [-3.39, 4.37, 32.98], [-1.6, 5.02, 30.48], [-2.36, 2.17, 29.9], [-0.71, 3.07, 27.56], [-3.43, 4.43, 28.09], [-2.7, 7.37, 38.15], [-5.4, 8.86, 37.83], [-3.7, 9.61, 35.51], [-4.39, 6.62, 35.65], [-2.7, 7.36, 32.98], [-5.4, 8.86, 32.98], [-3.78, 9.8, 30.39], [-4.48, 6.5, 30.6], [-2.7, 7.33, 28.53], [-5.32, 8.77, 27.91], [-4.08, 1.38, 38.15], [-6.78, 2.88, 37.83], [-5.09, 3.62, 35.51], [-5.78, 0.63, 35.65], [-4.08, 1.38, 32.98], [-6.78, 2.87, 32.98], [-5.03, 3.53, 30.38], [-5.84, 0.63, 30.6], [-3.75, 1.45, 26.65], [-6.48, 2.68, 27.95], [-6.09, 5.87, 38.15], [-8.79, 7.37, 37.83], [-7.1, 8.11, 35.51], [-7.79, 5.12, 35.65], [-6.09, 5.87, 32.98], [-8.79, 7.36, 32.98], [-7.02, 8.07, 30.44], [-7.7, 5.12, 30.17], [-6.1, 5.69, 27.64], [-8.91, 7.43, 28.31], [-8.1, 10.36, 38.15], [-10.18, 1.38, 37.83], [-8.48, 2.12, 35.51], [-9.8, 9.61, 35.65], [-8.1, 10.36, 32.98], [-10.18, 1.38, 32.98], [-8.47, 2.2, 30.4], [-9.88, 9.61, 30.43], [-7.99, 10.38, 28.19], [-10.12, 1.48, 27.99], [-9.49, 4.37, 38.15], [-12.19, 5.87, 37.83], [-10.49, 6.62, 35.51], [-11.18, 3.62, 35.65], [-9.49, 4.37, 32.98], [-12.19, 5.87, 32.98], [-10.49, 6.57, 30.48], [-11.11, 3.66, 30.15], [-9.29, 4.41, 27.55], [-12.03, 5.97, 27.95]], "relaxed_positions_A": [[-5.71, 10.22, 6.65], [-4.85, 2.2, 6.73], [-4.84, 6.39, 7.84], [-3.56, 4.06, 7.91], [-1.21, 5.83, 8.06], [-5.13, 9.76, 8.27], [-0.72, 2.82, 8.15], [-3.64, 8.73, 8.5], [-1.85, 4.24, 8.57], [-4.09, 0.94, 8.97], [-6.44, 9.04, 9.31], [-1.46, 0.5, 9.19], [-4.71, 5.98, 10.29], [-4.68, 3.17, 10.38], [-2.03, 7.26, 10.25], [-2.01, 4.38, 10.37], [-5.21, 9.66, 11.61], [-0.12, 1.44, 11.7], [-2.56, 9.71, 11.75], [-5.0, 6.11, 12.06], [-3.05, 1.96, 12.17], [-6.41, 7.2, 12.4], [-1.64, 0.87, 12.51], [-5.3, 4.47, 12.82], [-3.46, 6.69, 12.86], [-1.89, 4.45, 12.99], [-5.36, 9.77, 14.12], [-4.84, 2.08, 14.2], [-1.88, 8.4, 14.2], [-1.36, 0.71, 14.28], [-4.83, 6.03, 15.4], [-3.26, 3.79, 15.54], [-1.42, 6.01, 15.58], [-5.08, 9.61, 15.89], [-0.31, 3.28, 15.99], [-3.67, 8.52, 16.23], [-1.72, 4.37, 16.34], [-4.15, 0.77, 16.64], [-6.62, 9.03, 16.68], [-1.47, 0.79, 16.82], [-4.72, 5.95, 17.94], [-4.61, 3.16, 18.02], [-2.11, 7.32, 18.03], [-2.0, 4.53, 18.11], [-5.25, 9.69, 19.23], [-0.1, 1.45, 19.37], [-2.57, 9.71, 19.41], [-5.0, 6.11, 19.71], [-3.05, 1.96, 19.82], [-6.32, 7.32, 20.04], [-1.62, 0.86, 20.18], [-5.42, 4.5, 20.48], [-3.43, 6.53, 20.54], [-1.8, 4.31, 20.66], [-4.93, 9.99, 21.86], [-4.92, 2.05, 21.87], [-2.1, 8.4, 21.74], [-1.17, 0.65, 21.89], [-4.73, 5.66, 23.01], [-3.18, 3.56, 22.98], [-1.69, 5.68, 23.84], [-5.02, 9.62, 23.63], [-0.38, 3.29, 23.42], [-4.06, 8.07, 23.73], [-1.89, 3.89, 24.16], [-3.64, 0.5, 24.66], [-6.79, 9.53, 24.0], [-0.8, 0.76, 24.5], [-2.25, 7.52, 25.39], [-2.04, 2.8, 25.8], [-11.81, 10.22, 6.65], [-10.95, 2.2, 6.73], [-10.94, 6.39, 7.84], [-9.66, 4.06, 7.91], [-7.3, 5.83, 8.06], [-11.23, 9.76, 8.27], [-6.81, 2.82, 8.15], [-9.74, 8.73, 8.5], [-7.94, 4.24, 8.57], [-10.18, 0.94, 8.97], [-12.54, 9.04, 9.31], [-7.56, 0.5, 9.19], [-10.81, 5.98, 10.29], [-10.77, 3.17, 10.38], [-8.13, 7.26, 10.25], [-8.11, 4.38, 10.37], [-11.3, 9.66, 11.61], [-6.21, 1.44, 11.7], [-8.65, 9.71, 11.75], [-11.09, 6.11, 12.06], [-9.14, 1.96, 12.17], [-12.5, 7.2, 12.4], [-7.73, 0.87, 12.51], [-11.4, 4.47, 12.82], [-9.56, 6.69, 12.86], [-7.99, 4.45, 12.99], [-11.46, 9.77, 14.12], [-10.94, 2.08, 14.2], [-7.98, 8.4, 14.2], [-7.45, 0.71, 14.28], [-10.93, 6.03, 15.4], [-9.35, 3.79, 15.54], [-7.51, 6.01, 15.58], [-11.18, 9.61, 15.89], [-6.41, 3.28, 15.99], [-9.77, 8.52, 16.23], [-7.82, 4.37, 16.34], [-10.25, 0.77, 16.64], [-12.71, 9.03, 16.68], [-7.57, 0.79, 16.82], [-10.81, 5.95, 17.94], [-10.71, 3.16, 18.02], [-8.2, 7.32, 18.03], [-8.1, 4.53, 18.11], [-11.35, 9.69, 19.23], [-6.2, 1.45, 19.37], [-8.66, 9.71, 19.41], [-11.09, 6.11, 19.71], [-9.14, 1.96, 19.82], [-12.54, 7.15, 20.09], [-7.74, 0.88, 20.14], [-11.3, 4.46, 20.51], [-9.52, 6.7, 20.41], [-8.07, 4.46, 20.71], [-11.13, 9.67, 21.65], [-10.82, 1.97, 21.87], [-8.07, 8.42, 21.77], [-7.47, 0.83, 21.91], [-11.2, 5.67, 23.37], [-9.21, 3.87, 23.43], [-7.35, 6.08, 23.29], [-11.13, 9.3, 23.39], [-6.41, 3.47, 23.73], [-9.87, 8.02, 23.72], [-7.73, 4.57, 24.19], [-10.3, 0.47, 24.08], [-0.61, 8.72, 23.88], [-7.84, 1.2, 24.44], [-7.95, 7.77, 25.33], [-7.79, 5.09, 26.07], [-11.52, 8.9, 38.18], [-2.03, 10.4, 37.86], [-11.9, 0.66, 35.55], [-1.02, 8.15, 35.69], [-11.52, 8.9, 33.02], [-2.03, 10.39, 33.02], [-11.92, 0.79, 30.42], [-0.9, 8.31, 30.52], [-11.47, 8.99, 27.94], [-2.01, 10.37, 28.05], [-0.71, 2.91, 38.18], [-3.41, 4.41, 37.86], [-1.72, 5.15, 35.55], [-2.41, 2.16, 35.69], [-0.71, 2.91, 33.02], [-3.41, 4.41, 33.02], [-1.65, 5.05, 30.51], [-2.4, 2.18, 29.88], [-0.72, 3.13, 27.54], [-3.48, 4.43, 28.1], [-2.72, 7.4, 38.18], [-5.42, 8.9, 37.86], [-3.73, 9.64, 35.55], [-4.42, 6.65, 35.69], [-2.72, 7.4, 33.02], [-5.42, 8.9, 33.02], [-3.8, 9.82, 30.42], [-4.51, 6.53, 30.58], [-2.76, 7.37, 28.47], [-5.4, 8.75, 27.98], [-4.11, 1.41, 38.18], [-6.81, 2.91, 37.86], [-5.11, 3.66, 35.55], [-5.8, 0.67, 35.69], [-4.11, 1.41, 33.02], [-6.81, 2.91, 33.02], [-5.06, 3.55, 30.42], [-5.88, 0.65, 30.65], [-3.72, 1.41, 26.62], [-6.44, 2.7, 27.94], [-6.12, 5.9, 38.18], [-8.82, 7.4, 37.86], [-7.12, 8.15, 35.55], [-7.81, 5.16, 35.69], [-6.12, 5.9, 33.02], [-8.82, 7.4, 33.02], [-7.04, 8.11, 30.51], [-7.74, 5.17, 30.29], [-6.16, 5.71, 27.69], [-8.87, 7.47, 28.37], [-8.13, 10.39, 38.18], [-10.2, 1.41, 37.86], [-8.5, 2.16, 35.55], [-9.82, 9.65, 35.69], [-8.13, 10.39, 33.02], [-10.2, 1.41, 33.02], [-8.51, 2.25, 30.43], [-9.9, 9.63, 30.48], [-8.03, 10.43, 28.2], [-10.16, 1.5, 28.03], [-9.51, 4.41, 38.18], [-12.21, 5.9, 37.86], [-10.51, 6.65, 35.55], [-11.21, 3.66, 35.69], [-9.51, 4.41, 33.02], [-12.21, 5.9, 33.02], [-10.54, 6.6, 30.51], [-11.14, 3.7, 30.15], [-9.33, 4.45, 27.57], [-12.09, 5.98, 28.02]], "largest_force_eV_per_A": 0.072}, "notes_on_the_results": {"warnings": ["Ba₂TiO₄'s bare levels, and so the dipole, are those of its partly filled plane, and may be far from a real surface's. So may the line-up, where the crystals hardly bond.", "The joined cell has rearranged, moving an atom of O in Ba₂TiO₄ by 1.7 Å and an atom of Y in YAg by 1.3 Å, and another search could end elsewhere."]}, "run_times": ["structure search with the learned potential PET-MAD and D3 (210 atoms): 396 s on 16 vCPUs (Intel Xeon).", "r²SCAN+rVV10 potentials and edges of a bulk crystal in our DFT code (28 atoms): 15 s on 16 vCPUs (AMD EPYC).", "HSE06 band edges of a bulk crystal in our DFT code (28 atoms): 9 s on 60 vCPUs (AMD EPYC).", "r²SCAN+rVV10 relaxation of a slab in our DFT code (210 atoms): 5,117 s on 16 vCPUs (AMD EPYC).", "r²SCAN+rVV10 relaxation of a slab in our DFT code, 3 runs (70 to 210 atoms): 27 to 956 s each on 16 vCPUs (AMD EPYC, Intel Xeon).", "r²SCAN+rVV10 single point of a slab in our DFT code (210 atoms): 612 s on 60 vCPUs (Intel Xeon).", "r²SCAN+rVV10 single point of a slab in our DFT code, 2 runs (70 to 140 atoms): 46 to 333 s each on 16 vCPUs (AMD EPYC)."]}